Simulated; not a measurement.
{"material": "Ia-3 Lu₂O₃(110) on P-4m2 InGaP₂(112) [zincblende (110)]", "family": "junctions of semiconductors and insulators", "design": {"substrate": "InGaP2", "film": "Lu2O3", "fit": 1}, "method": "One abrupt interface between two stoichiometric slabs in vacuum, at 0 K, with the film strained to the substrate. Indices are on the axes of each space group's standard setting. Each crystal was relaxed beforehand in r²SCAN+rVV10 in VASP. The learned potential PET-MAD ranked its faces and endings, and with D3 chose the arrangement, and but for magnetic metals and some other magnets set the film's thinning and inner displacements and each slab's far face, which DFT holds as they are. r²SCAN+rVV10 in our DFT code (PAW, 480 eV, dipole correction) relaxed up to 6 Å on each side of the interface, and the same atoms of each slab alone, for up to three pairs of endings. The values are those of the pair with the highest work of separation less the cost of its two cuts, which is the potential's less what the bare slabs gain in DFT. Band edges are those of the unstrained bulk crystals in HSE06, plus any spin–orbit shift from r²SCAN in VASP, lined up by the atoms' potentials in each slab's middle, and followed to the interface along any field there.", "check_against_measurements": {"summary": "The valence offsets were compared with published measurements on 103 pairs, whatever face was measured, and the conduction offsets on 40, many of them derived from measured gaps. They were 0.91 and 0.93 eV off (root mean square). Half of the valence offsets were within 0.38 eV, but 19 missed by over 1 eV, and the worst by 3.9 eV. Sorted afterwards, those with a face that is said to be made neutral by a partly filled plane, or with a warning of a field, did no better than predicting no change, and those with a gap of over 6 eV were about 1.2 eV off. The work and the dipole are unchecked. About a fifth of the library was added after this comparison: most of its magnets, ordered alloys and semimetals, every crystal of over 24 atoms, and those with Pr, Nd or a noble gas.", "properties": {"valence offset": {"bar": "missed, with a mean error in a change of 0.92 eV, against a bar of 0.35 and 1.76 for predicting no change", "least_change_taken_as_resolved": "0.95 eV"}, "conduction offset": {"bar": "missed, with a mean error in a change of 0.70 eV, against a bar of 0.35 and 1.42 for predicting no change", "least_change_taken_as_resolved": "0.95 eV"}}}, "warnings": ["The 4f electrons of Lu are held in the core, as for a trivalent atom, by pslibrary's PAW files with an added f projector that was set by agreement with VASP.", "InGaP₂ is a small ordered cell, which stands for a crystal whose mixed atoms are usually disordered. Its gap and band edges may differ from a random one's by a few tenths of an eV.", "Only those faces of Lu₂O₃ that have small cells were tried, so it may have one of lower energy.", "Nothing tests how far the two crystals would react in time, or whether this interface could be grown. Other faces, endings or oxygen contents can give very different values."], "caution": "Some of these results are doubtful; see the notes after them.", "substrate": {"formula": "InGaP2", "space_group": "P-4m2", "face": "(112)", "cells_in_the_ending": 1, "outer_planes_before_relaxing": "InGaP₂, InGaP₂ at 2.1 Å", "on_the_relaxed_bare_face": "each element's outermost atom lies at a depth of 0.0 Å for P, 0.7 Å for In and 0.8 Å for Ga", "hse06_gap_eV": 1.78, "r2scan_rvv10_gap_without_spin_orbit_coupling_eV": 1.39, "spin_orbit_coupling_included": true, "bare_ionisation_energy_eV": 5.57, "bare_electron_affinity_eV": 3.79}, "film": {"formula": "Lu2O3", "space_group": "Ia-3", "face": "(110)", "cells_in_the_ending": 1, "outer_planes_before_relaxing": "Lu₃O₃, LuO₃ at 0.4 Å, LuO₃ at 1.8 Å, Lu₃O₂ at 2.2 Å", "on_the_relaxed_bare_face": "each element's outermost atom lies at a depth of 0.0 Å for O and 0.1 Å for Lu", "note": "The lattice lengths are the unstrained crystal's, and the bare levels the strained film's.", "hse06_gap_eV": 5.72, "r2scan_rvv10_gap_without_spin_orbit_coupling_eV": 4.64, "spin_orbit_coupling_included": true, "bare_ionisation_energy_eV": 5.97, "bare_electron_affinity_eV": 0.26}, "fit": "2 cells of Lu₂O₃(110) on 3 of InGaP₂(112), with [001] along [20-1], in 135.6 Å² and 332 atoms; the film is strained by −4.0% and −4.7% in the plane and +4.2% along its normal", "values": {"valence_offset_eV": -2.16, "conduction_offset_eV": 1.78, "work_of_separation_J_per_m2": 0.8, "shortest_distance_across_A": 1.92, "interface_dipole_eV": -1.75, "alignment": "straddling (type I), with the lower conduction edge in InGaP₂ and the higher valence edge in InGaP₂"}, "standard_errors": {}, "definitions": {"valence_offset_eV": "The film's valence edge less the substrate's.", "conduction_offset_eV": "The film's conduction edge less the substrate's.", "work_of_separation_J_per_m2": "The energy to part the interface into two relaxed slabs, with the film still strained.", "shortest_distance_across_A": "The shortest distance between an atom of the substrate and one of the film.", "interface_dipole_eV": "How far joining raises the film's levels against the substrate's, from where a common vacuum level puts them."}, "search": ["the learned potential PET-MAD, with D3's dispersion, relaxed 32 placings of 2 pairs of endings, and has a work of separation of 0.86 J/m² for this one", "InGaP₂ ends, before relaxing and in one cell of its face, in InGaP₂, InGaP₂ at 2.1 Å", "Lu₂O₃ ends, before relaxing and in one cell of its face, in Lu₃O₃, LuO₃ at 0.4 Å, LuO₃ at 1.8 Å, Lu₃O₂ at 2.2 Å", "InGaP₂'s indices are on its ordered cell's axes, and its (112) is the (110) face of its parent zincblende"], "other_endings": ["in the same DFT with Lu₂O₃ ending in LuO₃, Lu₃O₂ at 0.4 Å, O at 0.6 Å, Lu₃O₃ at 2.0 Å, which ranks 0.10 J/m² behind: valence offset −2.16 eV, conduction offset +1.77 eV, dipole −1.54 eV and work of separation 0.70 J/m², with a bare ionisation energy of 6.20 eV for Lu₂O₃ and O–Ga nearest across (its joined cell's furthest atom, of O, moved 0.82 Å)"], "bonding": "shortest distance across 1.92 Å (O–Ga, the film's atom first); contacts within 1.17 times their covalent radii and 0.7 Å of both atoms' shortest: O–Ga 0.7 per nm² at 1.92 Å, O–In 1.5 per nm² at 2.14–2.19 Å, Lu–P 5.9 per nm² at 2.79–3.35 Å, Lu–Ga 0.7 per nm² at 3.14 Å, Lu–In 0.7 per nm² at 3.64 Å", "structure": {"cell_A": [[5.635, 8.022, 0.0], [-11.27, 8.022, 0.0], [0.0, 0.0, 53.76]], "symbols": "P In Ga P P In Ga P P In Ga P P In Ga P P In Ga P P In Ga P P In Ga P P In Ga P P In Ga P P In Ga P P In Ga P P In Ga P P In Ga P P In Ga P P In Ga P P In Ga P P In Ga P P In Ga P P In Ga P P In Ga P P In Ga P P In Ga P P In Ga P P In Ga P P In Ga P P In Ga P P In Ga P P In Ga P P In Ga P P In Ga P P In Ga P P In Ga P P In Ga P O Lu O O Lu Lu O O Lu O Lu O O O Lu Lu O O O Lu O Lu O O Lu Lu O O Lu O Lu O O O Lu Lu O O O Lu O Lu O O Lu Lu O O Lu O Lu O O O Lu Lu O O O Lu O Lu O O Lu Lu O O Lu O Lu O O O Lu Lu O O O Lu O Lu O O Lu Lu O O Lu O Lu O O O Lu Lu O O O Lu O Lu O O Lu Lu O O Lu O Lu O O O Lu Lu O O O Lu O Lu O O Lu Lu O O Lu O Lu O O O Lu Lu O O O Lu O Lu O O Lu Lu O O Lu O Lu O O O Lu Lu O O O Lu O Lu O O Lu Lu O O Lu O Lu O O O Lu Lu O O O Lu O Lu O O Lu Lu O O Lu O Lu O O O Lu Lu O O O Lu", "substrate_atoms": 132, "positions_from_the_learned_potential_A": [[-1.46, 9.68, 6.7], [-6.01, 11.84, 7.37], [5.23, 7.75, 7.43], [-7.32, 5.89, 6.86], [-9.87, 7.71, 8.92], [-2.82, 9.8, 8.88], [-2.83, 13.81, 8.96], [-4.22, 11.9, 9.1], [-7.05, 5.73, 10.9], [-5.65, 15.86, 11.03], [-5.65, 11.82, 11.02], [-1.45, 9.91, 11.05], [-4.23, 11.76, 12.92], [-2.82, 13.86, 13.0], [-2.82, 9.84, 13.0], [-9.86, 7.92, 13.09], [-1.41, 9.78, 14.92], [-5.64, 11.88, 15.01], [-5.64, 15.89, 15.01], [-7.04, 5.95, 15.09], [-9.86, 7.8, 16.93], [-2.82, 9.9, 17.01], [-2.82, 13.91, 17.01], [-4.23, 11.99, 17.1], [-7.04, 5.83, 18.93], [-5.64, 15.94, 19.02], [-5.64, 11.93, 19.02], [-1.41, 10.01, 19.1], [-4.23, 11.87, 20.94], [-2.82, 13.96, 21.02], [-2.82, 9.95, 21.02], [-4.23, 8.03, 21.11], [-1.43, 9.87, 22.96], [-5.64, 11.97, 23.04], [-5.65, 16.01, 22.98], [-7.04, 6.03, 23.1], [-9.78, 7.93, 24.84], [-2.89, 9.98, 25.03], [-2.87, 13.96, 24.97], [-4.28, 12.07, 25.16], [-7.35, 5.83, 26.99], [-5.79, 7.81, 26.95], [-5.75, 12.1, 27.09], [-1.39, 10.13, 27.07], [-7.09, 9.68, 6.7], [-0.38, 3.82, 7.37], [-0.4, 7.75, 7.43], [3.95, 5.89, 6.86], [1.4, 7.71, 8.92], [-8.45, 9.8, 8.88], [2.81, 5.79, 8.96], [1.41, 3.87, 9.1], [-7.05, 13.75, 10.9], [-0.02, 7.84, 11.03], [-0.02, 3.8, 11.02], [-7.09, 9.91, 11.05], [1.41, 3.74, 12.92], [2.82, 5.83, 13.0], [-8.45, 9.84, 13.0], [1.41, 7.92, 13.09], [-7.04, 9.78, 14.92], [-0.0, 3.85, 15.01], [0.0, 7.86, 15.01], [-7.04, 13.97, 15.09], [1.41, 7.8, 16.93], [-8.45, 9.9, 17.01], [2.82, 5.89, 17.01], [1.41, 3.97, 17.1], [-7.04, 13.85, 18.93], [-0.0, 7.92, 19.02], [-0.0, 3.91, 19.02], [-7.04, 10.01, 19.1], [1.41, 3.85, 20.94], [2.82, 5.94, 21.02], [-8.45, 9.95, 21.02], [-9.86, 8.03, 21.11], [-7.04, 9.88, 22.93], [-0.01, 3.92, 22.98], [0.01, 7.98, 23.07], [4.22, 6.06, 23.1], [1.35, 7.9, 25.08], [-8.3, 9.97, 25.12], [2.79, 6.03, 25.01], [1.47, 4.03, 25.05], [4.04, 5.9, 26.97], [5.36, 7.94, 26.55], [-0.34, 3.98, 26.47], [-7.0, 10.08, 27.26], [-1.46, 1.66, 6.7], [-0.38, 11.84, 7.37], [-6.04, 7.75, 7.43], [-1.68, 5.89, 6.86], [-4.23, 7.71, 8.92], [2.82, 9.8, 8.88], [-2.83, 5.79, 8.96], [-4.22, 3.87, 9.1], [-1.42, 5.73, 10.9], [-5.65, 7.84, 11.03], [-0.02, 11.82, 11.02], [-1.45, 1.89, 11.05], [-4.23, 3.74, 12.92], [-2.82, 5.83, 13.0], [2.82, 9.84, 13.0], [-4.23, 7.92, 13.09], [-1.41, 1.76, 14.92], [0.0, 11.88, 15.01], [-5.64, 7.86, 15.01], [-1.41, 5.95, 15.09], [-4.23, 7.8, 16.93], [2.82, 9.9, 17.01], [-2.82, 5.89, 17.01], [-4.23, 3.97, 17.1], [-1.41, 5.83, 18.93], [-5.64, 7.92, 19.02], [-0.0, 11.93, 19.02], [-1.41, 1.99, 19.1], [-4.23, 3.85, 20.94], [-2.82, 5.94, 21.02], [2.82, 9.95, 21.02], [1.41, 8.03, 21.11], [-1.46, 1.85, 22.98], [-0.0, 11.96, 23.0], [-5.64, 7.95, 23.02], [-1.38, 6.04, 23.12], [-4.25, 7.86, 24.96], [2.8, 9.96, 25.12], [-2.79, 6.02, 25.03], [-4.17, 4.08, 25.09], [-1.59, 5.87, 27.13], [-0.12, 7.92, 27.2], [-0.35, 12.09, 26.51], [-1.39, 2.06, 27.27], [1.72, 7.46, 47.06], [-2.9, 9.42, 46.89], [-0.79, 9.64, 46.96], [-4.23, 5.17, 46.89], [-0.34, 7.44, 46.68], [-3.08, 3.54, 46.59], [-2.14, 1.71, 46.95], [-2.78, 13.32, 46.47], [2.24, 5.55, 46.44], [-2.51, 7.49, 46.43], [2.38, 8.59, 45.38], [-2.23, 4.46, 44.95], [-2.78, 10.23, 44.97], [1.55, 10.6, 45.04], [-0.53, 10.17, 44.89], [-6.16, 14.29, 44.93], [-0.81, 12.25, 44.67], [0.26, 8.1, 44.74], [3.05, 6.69, 44.74], [-2.98, 12.39, 44.56], [-5.31, 15.47, 43.3], [-3.07, 3.28, 43.21], [3.11, 9.14, 43.21], [0.35, 5.74, 43.0], [-5.98, 5.5, 42.96], [-3.17, 9.46, 42.94], [-3.88, 5.19, 42.88], [-0.99, 9.8, 42.73], [-0.44, 7.65, 42.69], [-3.85, 11.48, 42.6], [-6.14, 14.61, 41.33], [-0.94, 12.28, 41.21], [-3.76, 2.83, 41.19], [2.94, 6.71, 41.18], [2.7, 8.8, 41.05], [-3.01, 12.71, 41.05], [0.64, 8.35, 40.92], [-0.73, 0.68, 40.91], [-1.28, 6.51, 40.9], [-0.2, 10.37, 40.77], [-1.04, 3.49, 39.49], [-5.8, 5.42, 39.45], [-6.4, 13.63, 39.4], [-1.3, 9.39, 39.22], [-3.16, 3.46, 39.16], [-0.35, 7.48, 39.16], [0.61, 5.57, 39.11], [2.89, 9.34, 38.93], [-0.53, 1.5, 38.88], [0.35, 11.46, 38.84], [-3.31, 12.6, 37.56], [0.58, 8.44, 37.43], [2.86, 6.24, 37.42], [-1.34, 6.6, 37.41], [-6.21, 14.17, 37.28], [-0.5, 10.26, 37.28], [4.82, 8.24, 37.15], [-2.57, 4.1, 37.14], [-2.57, 10.69, 37.12], [2.63, 8.36, 37.0], [0.33, 11.48, 35.71], [-0.25, 7.31, 35.67], [-2.5, 13.18, 35.62], [3.17, 9.75, 35.46], [-3.16, 9.48, 35.39], [2.47, 5.47, 35.39], [-1.05, 9.21, 35.33], [-6.64, 13.8, 35.16], [-3.26, 3.63, 35.11], [1.79, 7.48, 35.07], [-0.5, 10.56, 33.77], [4.67, 8.26, 33.64], [-0.9, 6.89, 33.55], [-2.69, 10.72, 33.63], [-2.97, 12.82, 33.51], [2.6, 8.71, 33.47], [-2.17, 4.39, 33.37], [-6.39, 4.68, 33.36], [1.54, 10.55, 33.36], [-5.84, 14.38, 33.18], [1.76, 7.59, 31.83], [-2.95, 9.45, 31.87], [-0.73, 9.6, 31.82], [-4.2, 5.53, 31.56], [-0.33, 7.45, 31.47], [-3.21, 3.52, 31.56], [-2.2, 1.64, 31.57], [-2.9, 13.34, 31.3], [2.36, 5.54, 31.13], [-2.46, 7.47, 31.14], [2.33, 8.73, 30.0], [-2.2, 4.57, 30.03], [-2.8, 10.58, 30.1], [1.39, 10.62, 29.98], [-0.62, 10.28, 29.72], [-6.13, 14.26, 29.68], [-0.77, 12.41, 29.64], [0.25, 8.13, 29.35], [3.25, 6.91, 29.68], [-2.9, 12.46, 29.33], [-6.73, 7.46, 47.06], [-0.08, 1.4, 46.89], [-9.24, 9.64, 46.96], [-7.05, 13.2, 46.89], [-8.79, 7.44, 46.68], [-5.89, 11.56, 46.59], [-4.96, 9.73, 46.95], [0.04, 5.3, 46.47], [-6.21, 5.55, 46.44], [-5.32, 15.51, 46.43], [-6.07, 8.59, 45.38], [-5.05, 12.48, 44.95], [0.04, 2.21, 44.97], [-6.9, 10.6, 45.04], [-8.98, 10.17, 44.89], [-3.34, 6.27, 44.93], [2.01, 4.23, 44.67], [-8.19, 8.1, 44.74], [-5.4, 6.69, 44.74], [-0.16, 4.37, 44.56], [-2.49, 7.45, 43.3], [-5.89, 11.3, 43.21], [-5.34, 9.14, 43.21], [-2.46, 13.77, 43.0], [2.48, 5.5, 42.96], [-0.36, 1.44, 42.94], [-6.7, 13.21, 42.88], [-9.44, 9.8, 42.73], [-8.89, 7.65, 42.69], [-1.04, 3.46, 42.6], [-3.32, 6.58, 41.33], [1.88, 4.26, 41.21], [-6.58, 10.86, 41.19], [-5.51, 6.71, 41.18], [-5.76, 8.8, 41.05], [-0.2, 4.69, 41.05], [-7.81, 8.35, 40.92], [-3.55, 8.71, 40.91], [-4.1, 14.53, 40.9], [-8.65, 10.37, 40.77], [-3.86, 11.51, 39.49], [2.66, 5.42, 39.45], [-3.59, 5.61, 39.4], [-9.76, 9.39, 39.22], [-5.98, 11.48, 39.16], [-8.8, 7.48, 39.16], [-2.21, 13.59, 39.11], [-5.56, 9.34, 38.93], [-3.35, 9.53, 38.88], [-8.11, 11.46, 38.84], [-0.49, 4.58, 37.56], [-7.87, 8.44, 37.43], [-5.6, 6.24, 37.42], [-4.16, 14.62, 37.41], [-3.39, 6.15, 37.28], [-8.95, 10.26, 37.28], [-3.64, 8.24, 37.15], [-5.39, 12.12, 37.14], [0.25, 2.67, 37.12], [-5.83, 8.36, 37.0], [-8.12, 11.48, 35.71], [-8.7, 7.31, 35.67], [0.31, 5.16, 35.62], [-5.28, 9.75, 35.46], [-0.35, 1.46, 35.39], [-5.98, 5.47, 35.39], [-9.5, 9.21, 35.33], [-3.82, 5.78, 35.16], [-6.08, 11.65, 35.11], [-6.66, 7.48, 35.07], [-8.95, 10.62, 33.75], [-3.75, 8.25, 33.67], [-9.41, 6.85, 33.63], [0.14, 2.71, 33.63], [-0.08, 4.82, 33.45], [-5.82, 8.65, 33.49], [-5.0, 12.39, 33.42], [2.16, 4.75, 33.3], [-6.87, 10.49, 33.35], [-2.99, 6.37, 33.19], [-6.65, 7.47, 31.84], [-0.15, 1.43, 31.87], [-9.21, 9.64, 31.84], [-6.78, 13.31, 31.47], [-8.82, 7.53, 31.55], [-5.89, 11.39, 31.69], [-5.01, 9.49, 31.58], [0.14, 5.32, 31.33], [-6.26, 5.45, 31.41], [-5.29, 15.46, 31.2], [-6.22, 8.67, 29.99], [-4.97, 12.66, 28.75], [0.12, 2.24, 29.94], [-7.01, 10.62, 30.17], [-8.97, 10.2, 29.63], [-3.33, 6.26, 29.7], [1.89, 4.28, 29.49], [-8.26, 8.11, 29.61], [-4.89, 7.45, 28.85], [-0.23, 4.2, 29.53]], "relaxed_positions_A": [[-1.46, 9.68, 6.7], [-6.01, 11.84, 7.37], [5.23, 7.75, 7.43], [-7.32, 5.89, 6.86], [-9.87, 7.71, 8.92], [-2.82, 9.8, 8.88], [-2.83, 13.81, 8.96], [-4.22, 11.9, 9.1], [-7.05, 5.73, 10.9], [-5.65, 15.86, 11.03], [-5.65, 11.82, 11.02], [-1.45, 9.91, 11.05], [-4.23, 11.76, 12.92], [-2.82, 13.86, 13.0], [-2.82, 9.84, 13.0], [-9.86, 7.92, 13.09], [-1.41, 9.78, 14.92], [-5.64, 11.88, 15.01], [-5.64, 15.89, 15.01], [-7.04, 5.95, 15.09], [-9.86, 7.8, 16.93], [-2.82, 9.9, 17.01], [-2.82, 13.91, 17.01], [-4.23, 11.99, 17.1], [-7.04, 5.83, 18.93], [-5.64, 15.94, 19.02], [-5.64, 11.93, 19.02], [-1.41, 10.01, 19.1], [-4.23, 11.87, 20.94], [-2.82, 13.96, 21.02], [-2.82, 9.95, 21.02], [-4.23, 8.03, 21.11], [-1.44, 9.88, 22.97], [-5.64, 11.96, 23.05], [-5.65, 16.01, 22.99], [-7.04, 6.03, 23.1], [-9.79, 7.93, 24.84], [-2.89, 10.0, 25.06], [-2.87, 13.95, 24.98], [-4.29, 12.08, 25.18], [-7.4, 5.86, 27.02], [-5.8, 7.81, 26.99], [-5.77, 12.13, 27.11], [-1.42, 10.13, 27.09], [-7.09, 9.68, 6.7], [-0.38, 3.82, 7.37], [-0.4, 7.75, 7.43], [3.95, 5.89, 6.86], [1.4, 7.71, 8.92], [-8.45, 9.8, 8.88], [2.81, 5.79, 8.96], [1.41, 3.87, 9.1], [-7.05, 13.75, 10.9], [-0.02, 7.84, 11.03], [-0.02, 3.8, 11.02], [-7.09, 9.91, 11.05], [1.41, 3.74, 12.92], [2.82, 5.83, 13.0], [-8.45, 9.84, 13.0], [1.41, 7.92, 13.09], [-7.04, 9.78, 14.92], [0.0, 3.85, 15.01], [0.0, 7.86, 15.01], [-7.04, 13.97, 15.09], [1.41, 7.8, 16.93], [-8.45, 9.9, 17.01], [2.82, 5.89, 17.01], [1.41, 3.97, 17.1], [-7.04, 13.85, 18.93], [0.0, 7.92, 19.02], [0.0, 3.91, 19.02], [-7.04, 10.01, 19.1], [1.41, 3.85, 20.94], [2.82, 5.94, 21.02], [-8.45, 9.95, 21.02], [-9.86, 8.03, 21.11], [-7.05, 9.88, 22.93], [-0.01, 3.92, 23.0], [0.01, 7.99, 23.07], [4.23, 6.05, 23.1], [1.35, 7.89, 25.09], [-8.3, 9.96, 25.14], [2.81, 6.03, 25.01], [1.48, 4.04, 25.07], [3.98, 5.91, 27.01], [5.31, 7.95, 26.53], [-0.37, 3.98, 26.43], [-7.01, 10.09, 27.27], [-1.46, 1.66, 6.7], [-0.38, 11.84, 7.37], [-6.04, 7.75, 7.43], [-1.68, 5.89, 6.86], [-4.23, 7.71, 8.92], [2.82, 9.8, 8.88], [-2.83, 5.79, 8.96], [-4.22, 3.87, 9.1], [-1.42, 5.73, 10.9], [-5.65, 7.84, 11.03], [-0.02, 11.82, 11.02], [-1.45, 1.89, 11.05], [-4.23, 3.74, 12.92], [-2.82, 5.83, 13.0], [2.82, 9.84, 13.0], [-4.23, 7.92, 13.09], [-1.41, 1.76, 14.92], [0.0, 11.88, 15.01], [-5.64, 7.86, 15.01], [-1.41, 5.95, 15.09], [-4.23, 7.8, 16.93], [2.82, 9.9, 17.01], [-2.82, 5.89, 17.01], [-4.23, 3.97, 17.1], [-1.41, 5.83, 18.93], [-5.64, 7.92, 19.02], [0.0, 11.93, 19.02], [-1.41, 1.99, 19.1], [-4.23, 3.85, 20.94], [-2.82, 5.94, 21.02], [2.82, 9.95, 21.02], [1.41, 8.03, 21.11], [-1.47, 1.86, 22.98], [-0.01, 11.96, 23.02], [-5.64, 7.96, 23.03], [-1.38, 6.05, 23.12], [-4.26, 7.88, 24.99], [2.78, 9.97, 25.14], [-2.79, 6.03, 25.04], [-4.18, 4.1, 25.12], [-1.61, 5.86, 27.14], [-0.13, 7.93, 27.22], [-0.38, 12.11, 26.56], [-1.41, 2.07, 27.29], [1.73, 7.46, 47.0], [-2.89, 9.42, 46.83], [-0.78, 9.64, 46.91], [-4.23, 5.17, 46.84], [-0.33, 7.44, 46.62], [-3.07, 3.54, 46.54], [-2.13, 1.71, 46.89], [-2.77, 13.32, 46.41], [2.25, 5.55, 46.39], [-2.5, 7.49, 46.38], [2.38, 8.59, 45.32], [-2.23, 4.46, 44.9], [-2.77, 10.23, 44.91], [1.55, 10.6, 44.99], [-0.52, 10.17, 44.83], [-6.15, 14.29, 44.88], [-0.8, 12.25, 44.62], [0.27, 8.1, 44.69], [3.06, 6.69, 44.69], [-2.97, 12.39, 44.51], [-5.31, 15.47, 43.25], [-3.06, 3.28, 43.16], [3.12, 9.14, 43.16], [0.36, 5.74, 42.95], [-5.97, 5.5, 42.9], [-3.17, 9.46, 42.89], [-3.87, 5.19, 42.83], [-0.98, 9.8, 42.67], [-0.44, 7.65, 42.64], [-3.85, 11.48, 42.55], [-6.13, 14.61, 41.28], [-0.94, 12.28, 41.16], [-3.76, 2.83, 41.13], [2.95, 6.71, 41.13], [2.7, 8.8, 40.99], [-3.01, 12.71, 41.0], [0.65, 8.35, 40.87], [-0.73, 0.68, 40.86], [-1.27, 6.51, 40.85], [-0.19, 10.37, 40.72], [-1.04, 3.49, 39.44], [-5.79, 5.42, 39.4], [-6.4, 13.63, 39.35], [-1.3, 9.39, 39.17], [-3.16, 3.46, 39.11], [-0.34, 7.48, 39.11], [0.61, 5.57, 39.06], [2.9, 9.34, 38.87], [-0.53, 1.5, 38.83], [0.35, 11.46, 38.79], [-3.31, 12.6, 37.51], [0.59, 8.44, 37.38], [2.86, 6.24, 37.37], [-1.33, 6.6, 37.36], [-6.2, 14.17, 37.23], [-0.49, 10.26, 37.22], [4.82, 8.24, 37.09], [-2.56, 4.1, 37.09], [-2.56, 10.69, 37.07], [2.63, 8.36, 36.94], [0.33, 11.48, 35.66], [-0.24, 7.31, 35.62], [-2.5, 13.18, 35.57], [3.18, 9.75, 35.4], [-3.16, 9.48, 35.34], [2.48, 5.47, 35.34], [-1.04, 9.21, 35.28], [-6.64, 13.8, 35.11], [-3.26, 3.63, 35.06], [1.8, 7.48, 35.01], [-0.49, 10.57, 33.75], [4.68, 8.25, 33.61], [-0.91, 6.87, 33.53], [-2.68, 10.71, 33.6], [-2.96, 12.8, 33.47], [2.62, 8.73, 33.45], [-2.17, 4.39, 33.34], [-6.4, 4.68, 33.32], [1.54, 10.55, 33.33], [-5.82, 14.38, 33.17], [1.75, 7.61, 31.82], [-2.94, 9.43, 31.87], [-0.75, 9.58, 31.82], [-4.18, 5.5, 31.54], [-0.33, 7.46, 31.49], [-3.18, 3.51, 31.55], [-2.19, 1.64, 31.57], [-2.87, 13.35, 31.29], [2.36, 5.57, 31.16], [-2.45, 7.46, 31.14], [2.33, 8.72, 30.03], [-2.16, 4.57, 30.04], [-2.77, 10.56, 30.11], [1.39, 10.61, 30.01], [-0.6, 10.28, 29.76], [-6.13, 14.25, 29.73], [-0.77, 12.4, 29.62], [0.24, 8.14, 29.37], [3.27, 6.93, 29.72], [-2.89, 12.44, 29.35], [-6.73, 7.46, 47.0], [-0.07, 1.4, 46.83], [-9.23, 9.64, 46.91], [-7.04, 13.2, 46.84], [-8.78, 7.44, 46.62], [-5.89, 11.56, 46.54], [-4.95, 9.73, 46.89], [0.05, 5.3, 46.41], [-6.2, 5.55, 46.39], [-5.32, 15.51, 46.38], [-6.07, 8.59, 45.32], [-5.04, 12.48, 44.9], [0.04, 2.21, 44.91], [-6.9, 10.6, 44.99], [-8.98, 10.17, 44.83], [-3.33, 6.27, 44.88], [2.01, 4.23, 44.62], [-8.18, 8.1, 44.69], [-5.39, 6.69, 44.69], [-0.16, 4.37, 44.51], [-2.49, 7.45, 43.25], [-5.88, 11.3, 43.16], [-5.33, 9.14, 43.16], [-2.46, 13.77, 42.95], [2.48, 5.5, 42.9], [-0.35, 1.44, 42.89], [-6.69, 13.21, 42.83], [-9.44, 9.8, 42.67], [-8.89, 7.65, 42.64], [-1.03, 3.46, 42.55], [-3.32, 6.58, 41.28], [1.88, 4.26, 41.16], [-6.57, 10.86, 41.13], [-5.51, 6.71, 41.13], [-5.75, 8.8, 40.99], [-0.19, 4.69, 41.0], [-7.8, 8.35, 40.87], [-3.55, 8.71, 40.86], [-4.09, 14.53, 40.85], [-8.65, 10.37, 40.72], [-3.85, 11.51, 39.44], [2.66, 5.42, 39.4], [-3.58, 5.61, 39.35], [-9.75, 9.39, 39.17], [-5.98, 11.48, 39.11], [-8.8, 7.48, 39.11], [-2.2, 13.59, 39.06], [-5.55, 9.34, 38.87], [-3.35, 9.53, 38.83], [-8.1, 11.46, 38.79], [-0.49, 4.58, 37.51], [-7.86, 8.44, 37.38], [-5.59, 6.24, 37.37], [-4.15, 14.62, 37.36], [-3.38, 6.15, 37.23], [-8.94, 10.26, 37.22], [-3.63, 8.24, 37.09], [-5.38, 12.12, 37.09], [0.26, 2.67, 37.07], [-5.82, 8.36, 36.94], [-8.12, 11.48, 35.66], [-8.7, 7.31, 35.62], [0.32, 5.16, 35.57], [-5.28, 9.75, 35.4], [-0.34, 1.46, 35.34], [-5.98, 5.47, 35.34], [-9.5, 9.21, 35.28], [-3.82, 5.78, 35.11], [-6.07, 11.65, 35.06], [-6.65, 7.48, 35.01], [-8.95, 10.62, 33.73], [-3.74, 8.24, 33.64], [-9.4, 6.83, 33.6], [0.15, 2.71, 33.59], [-0.09, 4.8, 33.43], [-5.8, 8.67, 33.47], [-4.99, 12.38, 33.39], [2.14, 4.74, 33.28], [-6.88, 10.5, 33.32], [-2.98, 6.37, 33.16], [-6.64, 7.47, 31.83], [-0.13, 1.41, 31.86], [-9.2, 9.61, 31.85], [-6.78, 13.31, 31.49], [-8.8, 7.52, 31.55], [-5.91, 11.39, 31.69], [-5.0, 9.51, 31.59], [0.16, 5.35, 31.34], [-6.24, 5.46, 31.38], [-5.26, 15.45, 31.21], [-6.19, 8.66, 30.03], [-4.95, 12.7, 28.75], [0.16, 2.25, 29.94], [-6.97, 10.61, 30.15], [-8.94, 10.21, 29.67], [-3.31, 6.24, 29.71], [1.92, 4.29, 29.56], [-8.23, 8.14, 29.63], [-4.89, 7.42, 28.88], [-0.19, 4.22, 29.56]], "largest_force_eV_per_A": 0.06}, "notes_on_the_results": {"known_limit": "Where our DFT code holds a lanthanide's 4f shell in the core, it uses pslibrary's PAW files with an added f projector. That projector was set by agreement with VASP, so a repeat in VASP isn't wholly independent. ", "warnings": ["In the slab of Lu₂O₃, the elements' potentials have shifted from the bulk's by amounts that differ by 0.28 eV, and their mean places its edges."]}, "run_times": ["structure search with the learned potential PET-MAD and D3 (332 atoms): 1,058 s on 16 vCPUs (AMD EPYC).", "r²SCAN+rVV10 potentials and edges of a bulk crystal in our DFT code (4 atoms): 5 s on 16 vCPUs (AMD EPYC).", "HSE06 band edges of a bulk crystal in our DFT code (4 atoms): 8 s on 16 vCPUs (AMD EPYC).", "r²SCAN+rVV10 potentials and edges of a bulk crystal in our DFT code (40 atoms): 13 s on 16 vCPUs (AMD EPYC).", "HSE06 band edges of a bulk crystal in our DFT code (40 atoms): 102 s on 60 vCPUs (AMD EPYC).", "r²SCAN+rVV10 relaxation of a slab in our DFT code, 4 runs (332 atoms): 4,711 to 11,429 s each on 60 vCPUs (AMD EPYC, Intel Xeon).", "r²SCAN+rVV10 single point of a slab in our DFT code, 2 runs (332 atoms): 2,952 to 4,224 s each on 60 vCPUs (Intel Xeon).", "r²SCAN+rVV10 relaxation of a slab in our DFT code (132 atoms): 115 s on 16 vCPUs (AMD EPYC).", "r²SCAN+rVV10 single point of a slab in our DFT code (132 atoms): 100 s on 16 vCPUs (AMD EPYC).", "r²SCAN+rVV10 relaxation of a slab in our DFT code, 2 runs (200 atoms): 1,407 to 1,510 s each on 16 vCPUs (AMD EPYC).", "r²SCAN+rVV10 single point of a slab in our DFT code, 2 runs (200 atoms): 470 to 529 s each on 16 vCPUs (AMD EPYC)."]}